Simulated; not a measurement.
{"formula": "Ta2Se3", "space_group": "C2/m", "property": "plasma frequency and Fermi velocity", "method": {"name": "r²SCAN", "program": "The DFT code and BoltzTraP2 26.3.1", "known_error": "In our tests on 28 metals, its plasma frequencies missed the measured ones by 13% in the median and were mostly too high, most of all in the magnets Fe and FeSn, at 1.7 and 2.6 times the measured."}, "notes": ["BoltzTraP2 interpolated the bands from 5688 irreducible k-points. The sums over the Fermi surface are at 300 K, without spin–orbit coupling. The plasma frequency is Drude's, unscreened. All electrons are taken to have one mean free path λ, which isn't calculated. Correlations that make electrons heavier are left out.", "These are the figures of the magnetic order that is given, and can change much with that order."], "caution": "The crystal's structure or ground state is in some doubt; see the notes after the results.", "structure": {"cell": {"a": 14.328, "b": 3.417, "c": 9.997, "beta": 122.72}, "sites": [["Ta", "4i", 0.1674, 0, 0.3802], ["Ta", "4i", 0.2551, 0, 0.1274], ["Se", "4i", 0.0948, 0, 0.8294], ["Se", "4i", 0.3715, 0, 0.4606], ["Se", "4i", 0.3764, 0, 0.8467]], "relaxed_in": "r²SCAN", "starting_structure": "a guess, made by putting other elements into another crystal's structure, and relaxing or resizing it with learned potentials"}, "values": {"plasma_frequency_eV": 1.6, "rms_fermi_velocity_1e5_m_per_s": 2.51, "resistivity_times_mean_free_path_1e-16_ohm_m2": 52.6, "lowest_plasma_frequency_eV": 1.21, "highest_plasma_frequency_eV": 1.78, "resistivity_times_mean_free_path_along_best_axis_1e-16_ohm_m2": 43.5, "resistivity_times_mean_free_path_along_worst_axis_1e-16_ohm_m2": 84.8, "spin_polarisation_of_current_percent": 3}, "ground_state": {"method": "r²SCAN", "program": "dft", "energy_above_hull_meV_per_atom": 12, "magnetic_order": "ferromagnetic", "kind_of_order_is_decided_in_this_method": false}, "notes_on_the_results": {"notes": ["The plasma frequency is 1.78 eV along b, 1.75 at 11° from [10−1] and 1.21 at 13° from [101], with a root mean square of 1.60.", "The resistivity times λ is 43.5 × 10⁻¹⁶ Ω m² along b, 45.0 at 3° from [10−1] and 84.8 at 20° from [101], with a harmonic mean of 52.6.", "The mean plasma frequency is 1.15 eV for the majority spin and 1.12 eV for the minority spin, which add in squares. In these sums the two spins have 0.18 and 0.14 states per eV and atom, with root-mean-square velocities of 2.42 and 2.63 × 10⁵ m/s. With one relaxation time, the current's spin polarisation is 3%, in favour of the majority spin.", "The remaining notes are on the crystal's structure and ground state.", "The magnetic order is undecided, since the lowest states are too close to rank with confidence. DFT often gives a metal weak moments that the real one lacks, so this one's may not be real."]}, "run_times": {"this_property": ["r²SCAN single point with band energies, 17 runs (10 atoms, 400 k-points, spin-polarised): from 28 s (bands at 111 k-points) to 60 s (bands at 813 k-points) on 16 vCPUs (AMD EPYC), summing to 13 min.", "BoltzTraP2, band interpolation and Boltzmann transport, 4 runs (10 atoms, 10 bands): from 3 s (111 irreducible k-points) to 18 s (2,100 irreducible k-points) on 4 vCPUs (AMD EPYC), summing to 29 s.", "BoltzTraP2, band interpolation and Boltzmann transport (10 atoms, 10 bands, 5,688 irreducible k-points): 70 s on 32 vCPUs (AMD EPYC).", "Together these used 4.1 vCPU-hours."]}}